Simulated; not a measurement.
{"material": "P2₁/m Ta₂Se₃(10-1) on R3m GeTe(11-20)", "family": "metals on semiconductors and insulators", "design": {"substrate": "GeTe", "film": "Ta2Se3", "fit": 1}, "method": "One abrupt interface between two stoichiometric slabs in vacuum, at 0 K, with the film strained to the substrate. Indices are on the axes of each space group's standard setting. Each crystal was relaxed beforehand in r²SCAN+rVV10 in VASP. The learned potential PET-MAD ranked its faces and endings, and with D3 chose the arrangement, and but for magnetic metals and some other magnets set the film's thinning and inner displacements and each slab's far face, which DFT holds as they are. r²SCAN+rVV10 in our DFT code (PAW, 480 eV, dipole correction) relaxed up to 6 Å on each side of the interface, and the same atoms of each slab alone, for up to three pairs of endings. The values are those of the pair with the highest work of separation less the cost of its two cuts, which is the potential's less what the bare slabs gain in DFT. Band edges are those of the unstrained bulk crystals in HSE06, plus any spin–orbit shift, lined up by the atoms' potentials in each slab's middle, and followed to the interface along any field there. The spin–orbit shifts of GeTe are HSE06's own, on that build. They're how far the whole zone's edges move, against the mean potential, when the coupling is turned on.", "check_against_measurements": {"summary": "The barriers were compared with published measurements on 249 pairs, whatever face was measured and with a pair's two barriers related by its measured gap, and were 0.45 eV off for electrons and 0.53 for holes (root mean square), with the largest misses on wide gaps. Their differences between two substrates under one metal beat predicting none, though for electrons only narrowly without the gaps of over 5 eV, but those between two metals on one substrate didn't: they were 0.44 eV off against 0.38, though 70% of those measured at 0.2 eV or more had the right sign. The works were compared with those of 62 pairs, mostly from liquid drops on ceramics or glass and then raised by 28% (the median by which the solid metals' calculated surface energies exceed their liquids' measured surface tensions), and were 0.76 J/m² too high on average, most of all on nitrides, SiC and diamond, and their differences were worse than predicting none (1.04 against 0.54 J/m²). The dipole is unchecked. Where two metals' barriers were calculated to differ by 0.65 eV or more, the measured difference was typically a third of that, so a ranking of metals is the calculation's, and may not hold in real contacts. The 25 electron barriers that were calculated at 0.6 eV or less, with 1.5 eV or more for holes, were 0.5 eV too low on average. About a fifth of the library was added after this comparison: most of its magnets, ordered alloys and semimetals, every crystal of over 24 atoms, and those with Pr, Nd or a noble gas. Eleven electron barriers with those metals, seven of them Cr's, were then 0.77 eV off, or 0.43 without Cr on BN, which was 2.2 eV too low. Three more were stopped unfinished.", "properties": {"electron barrier": {"bar": "missed, with an error in a change of substrate of 0.63 eV, against a bar of 0.40 and 1.31 for predicting no change", "least_change_taken_as_resolved": "0.65 eV"}, "hole barrier": {"bar": "missed, with an error in a change of substrate of 0.80 eV, against a bar of 0.40 and 1.71 for predicting no change", "least_change_taken_as_resolved": "0.8 eV"}}, "failed": {"a barrier's change between two metals on one substrate": "an error of 0.44 eV, against a bar of 0.40 and 0.38 for predicting no change", "work of separation": "an error in a change of 1.04 J/m², against a bar of 0.45 and 0.54 for predicting no change"}}, "known_limit": "Against measurements of liquid metals on crystals with a gap, this method's works of separation did worse than predicting no change. They are those of ideal, clean faces, and can be many times the measured ones, above all on diamond, SiC and nitrides. Our DFT code often warns that a k-mesh, which is shifted off Γ, lacks the crystal's symmetry. For 107 bulk crystals with that warning, the HSE06 gaps were within 0.1 eV of VASP's. Its effect on the slabs is untested.", "warnings": ["Nothing tests how far the two crystals would react in time, or whether this interface could be grown. Other faces, endings or oxygen contents can give very different values."], "caution": "Some of these results are doubtful; see the notes after them.", "substrate": {"formula": "GeTe", "space_group": "R3m", "lattice_lengths_A": [4.177, 4.177, 10.751], "face": "(11-20)", "cells_in_the_ending": 1, "outer_planes_before_relaxing": "GeTe, GeTe at 2.1 Å", "on_the_relaxed_bare_face": "each element's outermost atom lies at a depth of 0.0 Å for Te and 0.2 Å for Ge", "hse06_gap_eV": 0.6, "r2scan_rvv10_gap_without_spin_orbit_coupling_eV": 0.55, "spin_orbit_coupling_included": true, "bare_ionisation_energy_eV": 4.66, "bare_electron_affinity_eV": 4.06}, "film": {"formula": "Ta2Se3", "space_group": "P2_1/m", "lattice_lengths_A": [6.552, 3.415, 9.216], "face": "(10-1)", "cells_in_the_ending": 1, "outer_planes_before_relaxing": "Se₂, Se at 0.5 Å, Ta at 0.8 Å, Ta₂ at 1.8 Å", "on_the_relaxed_bare_face": "each element's outermost atom lies at a depth of 0.0 Å for Se and 1.0 Å for Ta", "note": "The lattice lengths are the unstrained crystal's, and the bare levels the strained film's.", "bare_work_function_eV": 4.58}, "fit": "3 cells of Ta₂Se₃(10-1) on 4 of GeTe(11-20), with [010] along [4-40-1], in 103.7 Å² and 148 atoms; the film is strained by +2.8% and −0.6% in the plane and −0.7% along its normal", "values": {"electron_barrier_eV": 0.47, "hole_barrier_eV": 0.13, "work_of_separation_J_per_m2": 0.36, "shortest_distance_across_A": 3.03, "interface_dipole_eV": 0.04}, "standard_errors": {}, "definitions": {"electron_barrier_eV": "The substrate's conduction edge less the Fermi level.", "hole_barrier_eV": "The Fermi level less the substrate's valence edge.", "work_of_separation_J_per_m2": "The energy to part the interface into two relaxed slabs, with the film still strained.", "shortest_distance_across_A": "The shortest distance between an atom of the substrate and one of the film.", "interface_dipole_eV": "How far joining raises the film's levels against the substrate's, from where a common vacuum level puts them."}, "search": ["the learned potential PET-MAD, with D3's dispersion, relaxed 32 placings, and has a work of separation of 0.39 J/m² for this one", "GeTe ends, before relaxing and in one cell of its face, in GeTe, GeTe at 2.1 Å", "Ta₂Se₃ ends, before relaxing and in one cell of its face, in Se₂, Se at 0.5 Å, Ta at 0.8 Å, Ta₂ at 1.8 Å"], "other_endings": [], "bonding": "shortest distance across 3.03 Å (Se–Ge, the film's atom first); contacts within 1.17 times their covalent radii and 0.7 Å of both atoms' shortest: Ta–Te 1.0 per nm² at 3.36 Å", "structure": {"cell_A": [[-8.358, 6.002, 0.0], [-8.92, -6.002, 0.0], [0.0, 0.0, 48.0]], "symbols": "Ge Te Ge Te Ge Te Ge Te Ge Te Ge Te Ge Te Ge Te Ge Te Ge Te Ge Te Ge Te Ge Te Ge Te Ge Te Ge Te Ge Te Ge Te Ge Te Ge Te Ge Te Ge Te Ge Te Ge Te Ge Te Ge Te Ge Te Ge Te Ge Te Ge Te Ge Te Ge Te Ge Te Ge Te Ge Te Ge Te Ge Te Ge Te Ge Te Ge Te Ge Te Ge Te Ge Te Ge Te Se Se Se Ta Ta Ta Ta Se Se Se Se Se Se Ta Ta Ta Ta Se Se Se Se Se Se Ta Ta Ta Ta Se Se Se Se Se Se Ta Ta Ta Ta Se Se Se Se Se Se Ta Ta Ta Ta Se Se Se Se Se Se Ta Ta Ta Ta Se Se Se", "substrate_atoms": 88, "positions_from_the_learned_potential_A": [[-0.3, 0.07, 7.66], [-8.85, 2.76, 7.39], [-10.88, 2.94, 9.27], [-2.52, -0.22, 9.47], [-9.01, -5.92, 11.74], [-8.82, 2.79, 11.66], [-10.68, 2.99, 13.72], [-2.47, -0.21, 13.72], [-8.38, 5.99, 15.81], [-8.81, 2.79, 15.81], [-10.68, 2.99, 17.9], [-2.47, -0.21, 17.9], [-8.38, 5.99, 19.99], [-8.81, 2.79, 19.99], [-10.68, 2.99, 22.08], [-2.47, -0.21, 22.08], [-8.99, -5.91, 24.12], [-8.82, 2.8, 24.11], [-10.85, 2.95, 26.46], [-2.53, -0.22, 26.38], [-0.33, 0.09, 28.34], [-8.73, 2.81, 28.2], [-13.26, 0.07, 7.66], [-4.53, 2.76, 7.39], [-6.56, 2.94, 9.27], [-15.48, -0.22, 9.47], [-13.05, 0.08, 11.74], [-4.5, 2.79, 11.66], [-6.36, 2.99, 13.72], [-15.43, -0.21, 13.72], [-12.98, -0.01, 15.81], [-4.49, 2.79, 15.81], [-6.36, 2.99, 17.9], [-15.43, -0.21, 17.9], [-12.98, -0.01, 19.99], [-4.49, 2.79, 19.99], [-6.36, 2.99, 22.08], [-15.43, -0.21, 22.08], [-13.05, 0.03, 24.12], [-4.46, 2.8, 24.11], [-6.56, 2.98, 26.3], [-15.44, -0.19, 26.43], [-13.2, 0.09, 28.26], [-4.63, 2.79, 28.22], [-8.94, 0.07, 7.66], [-9.13, -3.24, 7.39], [-11.16, -3.07, 9.27], [-11.16, -0.22, 9.47], [-8.73, 0.08, 11.74], [-9.1, -3.21, 11.66], [-10.96, -3.01, 13.72], [-11.11, -0.21, 13.72], [-8.66, -0.01, 15.81], [-9.09, -3.21, 15.81], [-10.96, -3.01, 17.9], [-11.11, -0.21, 17.9], [-8.66, -0.01, 19.99], [-9.09, -3.21, 19.99], [-10.96, -3.01, 22.08], [-11.11, -0.21, 22.08], [-8.73, 0.07, 24.06], [-9.1, -3.2, 24.13], [-11.19, -3.06, 26.66], [-11.14, -0.22, 26.42], [-8.85, 0.11, 28.22], [-9.23, -3.21, 28.68], [-4.62, 0.07, 7.66], [-13.17, 2.76, 7.39], [-6.84, -3.07, 9.27], [-6.84, -0.22, 9.47], [-4.41, 0.08, 11.74], [-4.78, -3.21, 11.66], [-6.64, -3.01, 13.72], [-6.79, -0.21, 13.72], [-4.34, -0.01, 15.81], [-13.13, 2.79, 15.81], [-6.64, -3.01, 17.9], [-6.79, -0.21, 17.9], [-4.34, -0.01, 19.99], [-4.77, -3.21, 19.99], [-6.64, -3.01, 22.08], [-6.79, -0.21, 22.08], [-4.38, 0.07, 24.1], [-4.8, -3.21, 24.18], [-6.69, -3.05, 26.36], [-6.83, -0.2, 26.32], [-4.65, 0.09, 28.18], [-13.14, 2.78, 28.3], [-3.37, -0.49, 40.47], [-8.85, -4.9, 40.61], [-8.37, -1.49, 40.19], [-5.9, -1.0, 39.68], [-1.14, -0.39, 38.92], [-9.89, -3.41, 38.8], [-7.89, -0.81, 37.66], [-5.37, -0.25, 37.35], [-2.17, 1.1, 37.14], [-7.72, -3.43, 37.05], [-7.79, -0.78, 34.72], [-9.96, 4.72, 34.47], [-10.15, -3.9, 34.32], [-7.65, -3.39, 34.07], [-5.58, -0.82, 32.96], [-2.76, 0.3, 32.85], [-9.57, -3.18, 31.93], [-7.06, -2.68, 31.61], [-6.57, 0.7, 31.06], [-0.43, 0.22, 31.32], [-8.94, 3.51, 40.47], [-14.42, -0.9, 40.61], [-5.59, -3.49, 40.19], [-11.47, 3.0, 39.68], [-6.71, 3.61, 38.92], [-15.46, 0.59, 38.8], [-5.11, -2.81, 37.66], [-10.94, 3.75, 37.35], [-7.74, 5.1, 37.14], [-13.29, 0.57, 37.05], [-5.07, -2.75, 34.79], [-7.15, 2.67, 34.65], [-15.68, 0.08, 34.41], [-13.16, 0.64, 34.1], [-11.48, 3.32, 33.04], [-7.98, 4.15, 32.82], [-15.19, 0.82, 32.06], [-12.71, 1.35, 31.6], [-3.81, -1.2, 31.1], [-14.88, -1.67, 31.2], [-6.16, 1.51, 40.47], [-11.64, -2.9, 40.61], [-11.16, 0.51, 40.19], [-8.68, 1.0, 39.68], [-3.92, 1.61, 38.92], [-12.68, -1.41, 38.8], [-10.68, 1.19, 37.66], [-8.16, 1.75, 37.35], [-4.96, 3.1, 37.14], [-10.51, -1.43, 37.05], [-10.59, 1.25, 34.71], [-4.46, 0.77, 34.62], [-12.9, -1.9, 34.36], [-10.39, -1.36, 34.05], [-8.2, 1.13, 32.95], [-5.45, 2.27, 32.79], [-12.34, -1.14, 32.03], [-9.85, -0.65, 31.57], [-9.49, 2.71, 31.43], [-12.14, -3.68, 31.25]], "relaxed_positions_A": [[-0.3, 0.07, 7.66], [-8.85, 2.76, 7.39], [-10.88, 2.94, 9.27], [-2.52, -0.22, 9.47], [-9.01, -5.92, 11.74], [-8.82, 2.79, 11.66], [-10.68, 2.99, 13.72], [-2.47, -0.21, 13.72], [-8.38, 5.99, 15.81], [-8.81, 2.79, 15.81], [-10.68, 2.99, 17.9], [-2.47, -0.21, 17.9], [-8.38, 5.99, 19.99], [-8.81, 2.79, 19.99], [-10.68, 2.99, 22.08], [-2.47, -0.21, 22.08], [-9.0, -5.9, 24.08], [-8.85, 2.79, 24.1], [-10.87, 2.95, 26.41], [-2.54, -0.19, 26.32], [-0.37, 0.09, 28.27], [-8.78, 2.78, 28.17], [-13.26, 0.07, 7.66], [-4.53, 2.76, 7.39], [-6.56, 2.94, 9.27], [-15.48, -0.22, 9.47], [-13.05, 0.08, 11.74], [-4.5, 2.79, 11.66], [-6.36, 2.99, 13.72], [-15.43, -0.21, 13.72], [-12.98, -0.01, 15.81], [-4.49, 2.79, 15.81], [-6.36, 2.99, 17.9], [-15.43, -0.21, 17.9], [-12.98, -0.01, 19.99], [-4.49, 2.79, 19.99], [-6.36, 2.99, 22.08], [-15.43, -0.21, 22.08], [-13.05, 0.04, 24.07], [-4.47, 2.8, 24.1], [-6.57, 2.99, 26.27], [-15.49, -0.16, 26.39], [-13.24, 0.13, 28.17], [-4.66, 2.79, 28.18], [-8.94, 0.07, 7.66], [-9.13, -3.24, 7.39], [-11.16, -3.07, 9.27], [-11.16, -0.22, 9.47], [-8.73, 0.08, 11.74], [-9.1, -3.21, 11.66], [-10.96, -3.01, 13.72], [-11.11, -0.21, 13.72], [-8.66, -0.01, 15.81], [-9.09, -3.21, 15.81], [-10.96, -3.01, 17.9], [-11.11, -0.21, 17.9], [-8.66, -0.01, 19.99], [-9.09, -3.21, 19.99], [-10.96, -3.01, 22.08], [-11.11, -0.21, 22.08], [-8.75, 0.07, 24.03], [-9.12, -3.21, 24.16], [-11.21, -3.08, 26.59], [-11.17, -0.21, 26.35], [-8.89, 0.09, 28.13], [-9.28, -3.22, 28.6], [-4.62, 0.07, 7.66], [-13.17, 2.76, 7.39], [-6.84, -3.07, 9.27], [-6.84, -0.22, 9.47], [-4.41, 0.08, 11.74], [-4.78, -3.21, 11.66], [-6.64, -3.01, 13.72], [-6.79, -0.21, 13.72], [-4.34, -0.01, 15.81], [-13.13, 2.79, 15.81], [-6.64, -3.01, 17.9], [-6.79, -0.21, 17.9], [-4.34, -0.01, 19.99], [-4.77, -3.21, 19.99], [-6.64, -3.01, 22.08], [-6.79, -0.21, 22.08], [-4.39, 0.08, 24.06], [-4.8, -3.22, 24.17], [-6.73, -3.06, 26.32], [-6.86, -0.21, 26.26], [-4.68, 0.09, 28.11], [-13.17, 2.81, 28.27], [-3.37, -0.52, 40.52], [-8.85, -4.93, 40.66], [-8.37, -1.52, 40.24], [-5.9, -1.03, 39.73], [-1.14, -0.42, 38.97], [-9.89, -3.44, 38.85], [-7.89, -0.84, 37.71], [-5.37, -0.28, 37.4], [-2.17, 1.07, 37.19], [-7.72, -3.46, 37.1], [-7.8, -0.78, 34.72], [-9.96, 4.73, 34.49], [-10.13, -3.88, 34.37], [-7.62, -3.4, 34.04], [-5.53, -0.84, 32.96], [-2.77, 0.33, 32.87], [-9.58, -3.18, 31.95], [-7.07, -2.68, 31.58], [-6.52, 0.72, 31.04], [-0.4, 0.23, 31.3], [-8.94, 3.48, 40.52], [-14.42, -0.93, 40.66], [-5.59, -3.52, 40.24], [-11.47, 2.97, 39.73], [-6.71, 3.58, 38.97], [-15.46, 0.56, 38.85], [-5.11, -2.84, 37.71], [-10.94, 3.72, 37.4], [-7.74, 5.07, 37.19], [-13.29, 0.54, 37.1], [-5.07, -2.76, 34.8], [-7.13, 2.64, 34.66], [-15.67, 0.08, 34.44], [-13.16, 0.63, 34.09], [-11.49, 3.32, 33.03], [-7.98, 4.14, 32.85], [-15.18, 0.82, 32.07], [-12.7, 1.36, 31.6], [-3.78, -1.16, 31.09], [-14.89, -1.68, 31.2], [-6.16, 1.48, 40.52], [-11.64, -2.93, 40.66], [-11.16, 0.48, 40.24], [-8.68, 0.97, 39.73], [-3.92, 1.58, 38.97], [-12.68, -1.44, 38.85], [-10.68, 1.16, 37.71], [-8.16, 1.72, 37.4], [-4.96, 3.07, 37.19], [-10.5, -1.46, 37.1], [-10.62, 1.23, 34.76], [-4.45, 0.76, 34.65], [-12.87, -1.89, 34.41], [-10.38, -1.36, 34.03], [-8.17, 1.13, 32.9], [-5.44, 2.25, 32.78], [-12.34, -1.13, 32.05], [-9.85, -0.66, 31.54], [-9.48, 2.72, 31.43], [-12.12, -3.66, 31.22]], "largest_force_eV_per_A": 0.039}, "notes_on_the_results": {"warnings": ["The comparison with measurements had no search of the whole zone, and took every spin–orbit shift from r²SCAN, so it doesn't test how the edges of GeTe are found here."]}, "run_times": ["structure search with the learned potential PET-MAD and D3 (148 atoms): 192 s on 16 vCPUs (Intel Xeon).", "r²SCAN+rVV10 potentials and edges of a bulk crystal in our DFT code (2 atoms): 11 s on 16 vCPUs (AMD EPYC).", "HSE06 band edges of a bulk crystal in our DFT code (2 atoms): 11 s on 16 vCPUs (AMD EPYC).", "r²SCAN+rVV10 relaxation of a slab in our DFT code, 3 runs (60 to 148 atoms): 73 to 393 s each on 16 vCPUs (AMD EPYC).", "r²SCAN+rVV10 single point of a slab in our DFT code (148 atoms): 470 s on 60 vCPUs (AMD EPYC).", "r²SCAN+rVV10 single point of a slab in our DFT code, 2 runs (60 to 88 atoms): 83 to 135 s each on 16 vCPUs (AMD EPYC).", "HSE06 band edges of GeTe, at listed points and over the zone, in our DFT code (2 atoms): 11 s on 16 vCPUs (AMD EPYC).", "HSE06 band edges of GeTe over the zone, without and with spin–orbit coupling, each started from r²SCAN, in our DFT code (2 atoms): 110 s on 16 vCPUs (Intel Xeon)."]}